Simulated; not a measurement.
{"reaction": "SiHCl2F + HF → SiHClF2 + HCl", "what": "Protolysis in the gas: the F of HF takes the place of Cl on Si, and that leaves with its H.", "about": "One reaction of two uncharged molecules in the gas. The first is a precursor for atomic layer or chemical vapour deposition, a fragment of one or the product of its earlier exchanges, and the other a co-reactant, etchant, by-product or radical that it may meet. Such reactions run where doses overlap, and are only analogues of those on a surface. The reaction was listed by rule, so the same pair may react faster in another way, and its molecules may never have been made. Each is taken as a monomer, though some, such as BH3 and many of Al's, dimerise. Formulas show which atoms are joined, and no multiple bonds.", "method": {"program": "PySCF 2.15.1, in Gaussian basis sets with density fitting. Elements beyond Kr have scalar-relativistic core potentials, and lighter ones no relativity.", "search": "The learned potential OrbMol-v2 searched each molecule's shapes, conformers and spins. It sought the path from random guesses with the bonds half made, and by drawing the free molecules together, and followed each saddle down on both sides. Isomers of one complex are taken to interconvert freely.", "structures": "The lowest few forms of each molecule and the lowest path's saddles were relaxed in ωB97X-D3(BJ), in def2-TZVP with def2-SVP on C and H. So were that path's intermediates, and the reactants' complex and the deepest one where the potential binds them by over 34 kJ/mol, in one whole spin. That functional also gave the harmonic vibrations (by finite differences), the dipoles, the Mayer bond orders and the Hirshfeld charges, whose free atoms are spherical, spin-restricted Hartree–Fock ones.", "energies": "Single points on those structures in def2-TZVPD, with no counterpoise correction. ωB97M-V is the main method, and each molecule has the spin that is lowest in it. Open shells are unrestricted, and so is a singlet saddle, pair's complex or molecule with a partly filled d shell, where ωB97X-D3(BJ) finds that lower. Those states were tested for stability only in that functional, from which the others start. The d⁰ molecules of Cr, Ru and Os were tested too, unless a doubt says otherwise, but are taken as open shells only where all four functionals prefer that by 8 kJ/mol or more, since exact exchange favours it. Other singlet molecules are restricted and untested. r²SCAN has no exact exchange, and usually puts barriers too low. Spin–orbit coupling is left out, but for the levels of free O, OH and halogen atoms, which are from separate first-order PBE0 runs in our DFT code.", "CCSD(T)": "On restricted Hartree–Fock orbitals with a frozen core, in def2-TZVPP, plus MP2's change on going to def2-QZVPP. It isn't extrapolated to a complete basis. Transition metals' outer s and p shells, and the d shells of Ga to Br and In to I, are correlated in these valence bases with no counterpoise correction, which overbinds their saddles and complexes (by up to 26 kJ/mol, or 39%, in a few tests in MP2).", "thermal_terms": "Ideal gases at 1 bar, of rigid rotors with unscaled harmonic vibrations, each in one conformer. The entropy of modes under about 100 cm⁻¹ is damped by Grimme's formula. All the methods share these terms.", "rates": "Transition-state theory from the free reactants over each saddle, with Eckart's tunnelling. That is in series with their meeting, as hard spheres 5 Å across, and with the products' parting, by detailed balance with such a meeting (or for a single product, with its falling apart at kT/h). They're forward rates, in the limit of high pressure, with any complex in a steady state. An error of 10 kJ/mol changes one eightfold at 300 °C. The shared entropies' error can be tenfold too, and isn't in the spread."}, "known_errors": ["Against measurements on small molecules, ωB97M-V missed three of our five marks. Its reaction enthalpies are off by 7 kJ/mol on average (8%) in 27 cases with no transition metal, which passed, and by 20 (24%) in 14 with one, which missed. Its 16 rates of abstraction are off threefold on average, which passed. Its 12 other rates are off twentyfold, and their changes between like cases by 106%, which missed. The worst are its only two of transition metals: Ti(NMe2)4 with NH3 is ten million times too slow, for no known reason, and Fe(CO)4 with H2, which changes spin, 20,000 times too fast. Its 20 activation energies are off by 7 kJ/mol (42%), which missed. In that order CCSD(T), which lacks that Ti case, is off by 6%, 16%, elevenfold, eightfold and 21%. Four more cases have no calculated rate. Nearly all the rates are of silanes and germanes, and none is of Mo, W, Ru, Rh or Ir, nor of an exchange between centres, a silylation, an addition to an oxo or a transfer of O.", "In 47 random cases with a rate, most of them small, a separate search from other random starts gave one over ten times higher in 1 (2%), by 300,000 times, and over ten times lower in 2.", "DFT refines only the potential's lowest saddle for a stage, unless that fails. "], "molecules": {"SiHCl2F": {"spin": "singlet", "reacting_bonds": ["Si–Cl 2.02 Å, order 1.22"], "charges_e": ["Si +0.43"], "dipole_D": 1.05, "symmetry_number": 1}, "HF": {"spin": "singlet", "reacting_bonds": ["H–F 0.93 Å, order 0.97"], "dipole_D": 1.9, "symmetry_number": 1}, "SiHClF2": {"spin": "singlet", "reacting_bonds": ["Si–F 1.58 Å, order 1.15"], "charges_e": ["Si +0.52"], "dipole_D": 1.21, "symmetry_number": 1}, "HCl": {"spin": "singlet", "reacting_bonds": ["H–Cl 1.28 Å, order 0.99"], "dipole_D": 1.26, "symmetry_number": 1}}, "reaction_enthalpy_at_298_K_kJ_mol": {"ωB97M-V": -54.0, "PW6B95-D3(BJ)": -52.7, "PBE0-D3(BJ)": -46.8, "r²SCAN-D4": -55.6, "CCSD(T)": -56.7, "range": "9.9 kJ/mol, 19% of their mean size", "signs": "agree"}, "of_which_zero_point_kJ_mol": -3.3, "reaction_entropy_at_298_K_J_mol_K": 1.2, "ωB97M-V_reaction_free_energy_at_1_bar_kJ_mol": {"100 °C": -54.5, "200 °C": -54.5, "300 °C": -54.5, "400 °C": -54.5}, "paths": [{"whole_spin": "singlet", "tries": 192, "path": "The lowest found. A lower one may exist.", "stages": [{"saddle_between": "the reactants' complex and the products' complex, by descents in DFT", "imaginary_mode_cm-1": "333i", "enthalpy_over_the_free_reactants_at_298_K_kJ_mol": {"ωB97M-V": 97.2, "PW6B95-D3(BJ)": 98.0, "PBE0-D3(BJ)": 95.0, "r²SCAN-D4": 86.0, "CCSD(T)": 110.5, "range": "24.5 kJ/mol, 25% of their mean size", "signs": "agree"}, "of_which_zero_point_kJ_mol": 1.7, "entropy_at_298_K_J_mol_K": -142.0, "parting": ["Si–Cl 2.34 Å, order 0.74", "H–F 1.05 Å, order 0.61"], "forming": ["Si–F 1.89 Å, order 0.57", "H–Cl 1.68 Å, order 0.35"], "charge_on_the_first_reactants_atoms_e": -0.1, "structure_Å": "F 0.00 0.00 0.00; Si 0.27 -0.44 1.52; H -0.66 -1.57 1.59; Cl 1.55 -1.53 3.13; Cl -0.18 1.20 2.62; F 2.09 -0.18 1.07; H 2.38 -0.70 1.93"}]}], "rates": {"°C": [100, 200, 300, 400], "log10_rate_constant_cm3_per_molecule_and_s": {"ωB97M-V": [-27.4, -24.4, -22.5, -21.1], "PW6B95-D3(BJ)": [-27.6, -24.5, -22.5, -21.1], "PBE0-D3(BJ)": [-27.1, -24.2, -22.3, -20.9], "r²SCAN-D4": [-25.9, -23.2, -21.4, -20.2], "CCSD(T)": [-29.3, -25.9, -23.7, -22.1], "range": [3.4, 2.7, 2.3, 1.9]}, "ωB97M-V_log10_chance_per_collision": [-18.2, -15.2, -13.3, -11.9], "ωB97M-V_limited_at_300_°C_by": "a saddle", "ωB97M-V_tunnelling_factor_at_the_highest_saddle": [1.1, 1.0, 1.0, 1.0]}, "run_times": ["search over shapes, conformers and spins, with the learned potential OrbMol-v2, 4 runs (2 to 5 atoms): 10 to 14 s each on 4 vCPUs (AMD EPYC, Intel Xeon).", "ωB97X-D3(BJ) relaxations and vibrations, and single points in four functionals, in PySCF, 4 runs (2 to 5 atoms): 8 to 121 s each on 4 vCPUs (AMD EPYC, Intel Xeon).", "search for a reaction's path, with the learned potential OrbMol-v2, 2 runs (7 atoms): 165 to 280 s each on 16 vCPUs (AMD EPYC).", "ωB97X-D3(BJ) saddle search and vibrations, and single points in four functionals, in PySCF (7 atoms): 298 s on 8 vCPUs (AMD EPYC).", "CCSD(T) in a triple-zeta basis, and MP2 in that and a quadruple-zeta one, in PySCF (7 atoms): 249 s on 8 vCPUs (Intel Xeon).", "CCSD(T) in a triple-zeta basis, and MP2 in that and a quadruple-zeta one, in PySCF, 4 runs (2 to 5 atoms): 4 to 154 s each on 4 vCPUs (AMD EPYC)."]}